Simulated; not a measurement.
{"formula": "CdAlSbPo", "space_group": "R3m", "property": "band gap", "method": {"name": "HSE06, without phonons or spin–orbit coupling, but for the values that name the coupling", "program": "dft", "known_error": "We have no test against measurement on compounds of Po or At, and in our tests on 56 of Tl, Pb or Bi, HSE06 without spin–orbit coupling missed the measured gap by 0.5 eV on average, and was usually too wide."}, "notes": ["The change that spin–orbit coupling makes to the gap is from HSE06 made self-consistent with it.", "The gap with the coupling is the one to compare with measurement.", "In our tests on 16 gaps under 4 eV, HSE06 with the coupling was 0.2 eV narrower than measured on average, and it can be 1 eV narrower in an ionic crystal.", "The remaining notes are on the crystal's structure and ground state.", "Nearly all the compounds of Po from which the hull is built are copies of like elements' compounds, so a missing competing phase is likelier than usual."], "caution": "Some of these results are doubtful; see the notes after them.", "values": {"band_gap_eV": 0.89, "gap_type": "direct", "valence_top_at": "Γ", "conduction_bottom_at": "Γ", "least_direct_gap_eV": 0.89, "band_gap_with_spin_orbit_eV": 0.14, "least_direct_gap_with_spin_orbit_eV": 0.14}, "structure": {"cell": {"a": 4.49, "c": 22.643}, "sites": [["Cd", "3a", 0, 0, 0], ["Al", "3a", 0, 0, 0.4902], ["Sb", "3a", 0, 0, 0.1224], ["Po", "3a", 0, 0, 0.6113]], "relaxed_in": "r²SCAN+rVV10", "starting_structure": "a guess, made by putting other elements into another crystal's structure, with its cell estimated from like compounds, by learned potentials and a fit to DFT's volumes"}, "ground_state": {"method": "r²SCAN+rVV10", "program": "dft", "energy_above_hull_meV_per_atom": 43, "band_gap_eV": 0.64, "band_gap_with_spin_orbit_eV": 0.0, "magnetic_order": "none"}, "notes_on_the_results": {"notes": ["In so narrow a gap the coupling may have inverted the bands, which this calculation doesn't check."]}, "run_times": {"this_property": ["HSE06 single point with band energies (4 atoms, 108 k-points, bands at 1 k-point): 11 s on 16 vCPUs (Intel Xeon).", "HSE06+SOC single point (4 atoms, 108 k-points): 84 s on 16 vCPUs (Intel Xeon).", "HSE06+SOC single point with band energies, 2 runs (4 atoms, 108 k-points, bands at 3 k-points): 84 s to 4.3 min each on 16 vCPUs.", "Together these used 1.9 vCPU-hours."]}}